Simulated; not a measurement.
{"material": "Fd-3m ZnFe₂O₄(110) on Fddd Ag₂SO₄(011)", "family": "junctions of semiconductors and insulators", "design": {"substrate": "Ag2SO4", "film": "ZnFe2O4", "fit": 1}, "method": "One abrupt interface between two stoichiometric slabs in vacuum, at 0 K, with the film strained to the substrate. Indices are on the axes of each space group's standard setting. Each crystal was relaxed beforehand in r²SCAN+rVV10 in VASP. The learned potential PET-MAD ranked its faces and endings, and with D3 chose the arrangement, and but for magnetic metals and some other magnets set the film's thinning and inner displacements and each slab's far face, which DFT holds as they are. r²SCAN+rVV10 in our DFT code (PAW, 480 eV, dipole correction) relaxed up to 6 Å on each side of the interface, and the same atoms of each slab alone, for up to three pairs of endings. The values are those of the pair with the highest work of separation less the cost of its two cuts, which is the potential's less what the bare slabs gain in DFT. Band edges are those of the unstrained bulk crystals in HSE06, plus any spin–orbit shift from r²SCAN in VASP, lined up by the atoms' potentials in each slab's middle, and followed to the interface along any field there.", "check_against_measurements": {"summary": "The valence offsets were compared with published measurements on 103 pairs, whatever face was measured, and the conduction offsets on 40, many of them derived from measured gaps. They were 0.91 and 0.93 eV off (root mean square). Half of the valence offsets were within 0.38 eV, but 19 missed by over 1 eV, and the worst by 3.9 eV. Sorted afterwards, those with a face that is said to be made neutral by a partly filled plane, or with a warning of a field, did no better than predicting no change, and those with a gap of over 6 eV were about 1.2 eV off. The work and the dipole are unchecked. About a fifth of the library was added after this comparison: most of its magnets, ordered alloys and semimetals, every crystal of over 24 atoms, and those with Pr, Nd or a noble gas.", "properties": {"valence offset": {"bar": "missed, with a mean error in a change of 0.92 eV, against a bar of 0.35 and 1.76 for predicting no change", "least_change_taken_as_resolved": "0.95 eV"}, "conduction offset": {"bar": "missed, with a mean error in a change of 0.70 eV, against a bar of 0.35 and 1.42 for predicting no change", "least_change_taken_as_resolved": "0.95 eV"}}}, "known_limit": "Our DFT code often warns that a k-mesh, which is shifted off Γ, lacks the crystal's symmetry. For 107 bulk crystals with that warning, the HSE06 gaps were within 0.1 eV of VASP's. Its effect on the slabs is untested.", "warnings": ["HSE06 can miss a magnet's gap by over 1 eV. It makes those of iron(III)'s and chromium(III)'s oxides too wide, and those of manganese(II)'s compounds too narrow.", "Nothing tests how far the two crystals would react in time, or whether this interface could be grown. Other faces, endings or oxygen contents can give very different values."], "caution": "Some of these results are doubtful; see the notes after them.", "substrate": {"formula": "Ag2SO4", "space_group": "Fddd", "lattice_lengths_A": [5.774, 10.155, 12.617], "face": "(011)", "cells_in_the_ending": 1, "outer_planes_before_relaxing": "Ag₂O₂, S₂O₄ at 1.4 Å, Ag₂O₂ at 2.8 Å", "on_the_relaxed_bare_face": "each element's outermost atom lies at a depth of 0.0 Å for O, 0.4 Å for Ag and 1.2 Å for S", "hse06_gap_eV": 3.16, "r2scan_rvv10_gap_without_spin_orbit_coupling_eV": 1.77, "spin_orbit_coupling_included": true, "bare_ionisation_energy_eV": 7.05, "bare_electron_affinity_eV": 3.88}, "film": {"formula": "ZnFe2O4", "space_group": "Fd-3m", "lattice_lengths_A": [8.375, 8.375, 8.446], "face": "(110)", "cells_in_the_ending": 1, "outer_planes_before_relaxing": "FeO₂, Zn₂Fe₂O₄ at 1.6 Å, Fe₂O₄ at 3.1 Å (the cut goes through a plane of Fe₂O₄, and leaves it partly filled, with FeO₂)", "on_the_relaxed_bare_face": "each element's outermost atom lies at a depth of 0.0 Å for O, 0.3 Å for Fe and 1.5 Å for Zn", "space_group_note": "The group is that without the spins. The cell was relaxed in a magnetic order of lower symmetry.", "note": "The lattice lengths are the unstrained crystal's, and the bare levels the strained film's.", "hse06_gap_eV": 2.89, "r2scan_rvv10_gap_without_spin_orbit_coupling_eV": 0.92, "spin_orbit_coupling_included": false, "bare_ionisation_energy_eV": 7.16, "bare_electron_affinity_eV": 4.28}, "fit": "1 cell of ZnFe₂O₄(110) on 1 of Ag₂SO₄(011), with [1-10] along [100], in 46.8 Å² and 182 atoms; the film is strained by −2.5% and −4.1% in the plane and +2.7% along its normal", "values": {"valence_offset_eV": 0.38, "conduction_offset_eV": 0.1, "work_of_separation_J_per_m2": 1.31, "shortest_distance_across_A": 2.06, "interface_dipole_eV": 0.5, "alignment": "between types I and II, as the two conduction edges are nearly level"}, "standard_errors": {}, "definitions": {"valence_offset_eV": "The film's valence edge less the substrate's.", "conduction_offset_eV": "The film's conduction edge less the substrate's.", "work_of_separation_J_per_m2": "The energy to part the interface into two relaxed slabs, with the film still strained.", "shortest_distance_across_A": "The shortest distance between an atom of the substrate and one of the film.", "interface_dipole_eV": "How far joining raises the film's levels against the substrate's, from where a common vacuum level puts them."}, "search": ["the learned potential PET-MAD, with D3's dispersion, relaxed 32 placings, and has a work of separation of 1.32 J/m² for this one", "Ag₂SO₄ ends, before relaxing and in one cell of its face, in Ag₂O₂, S₂O₄ at 1.4 Å, Ag₂O₂ at 2.8 Å", "ZnFe₂O₄ ends, before relaxing and in one cell of its face, in FeO₂, Zn₂Fe₂O₄ at 1.6 Å, Fe₂O₄ at 3.1 Å (the cut goes through a plane of Fe₂O₄, and leaves it partly filled, with FeO₂)", "the potential has no spin, and was given Ga in place of Fe"], "other_endings": [], "bonding": "shortest distance across 2.06 Å (Fe–O, the film's atom first); contacts within 1.17 times their covalent radii and 0.7 Å of both atoms' shortest: Fe–O 6.4 per nm² at 2.06–2.16 Å, O–Ag 6.4 per nm² at 2.33–2.39 Å, Zn–Ag 4.3 per nm² at 2.66–2.81 Å", "magnetism": ["bulk ZnFe₂O₄ is antiferromagnetic, with 4.1 µB on Fe, which came lowest from 2 collinear starts in VASP's r²SCAN before it was relaxed, by 27 meV for each magnetic atom; longer and non-collinear orders weren't tried, and the real crystal's may differ", "in our DFT code's spheres, which differ from VASP's, its magnetic atoms nearest the interface have 3.7 µB on Fe, against 3.4 µB on Fe at the bare face; inside the slab they have 3.8 µB on Fe", "ZnFe₂O₄'s cells are counted as magnetic ones, and its slab's moments needn't cancel", "ZnFe₂O₄'s edges leave out spin–orbit coupling", "with spins started as in the bulk, the joined cell has 0.0 µB, and its parts 0.0"], "moments_of_the_structures_atoms_bohr_magnetons": [0.0, 0.0, 0.0, -0.0, -0.0, 0.0, 0.0, -0.0, 0.0, 0.0, -0.0, 0.0, -0.0, 0.0, 0.0, 0.0, 0.0, 0.0, -0.0, 0.0, -0.0, 0.0, 0.0, -0.0, 0.0, -0.0, 0.0, -0.0, 0.0, -0.0, -0.0, 0.0, 0.0, -0.0, -0.0, 0.0, -0.0, 0.0, -0.0, -0.0, -0.0, -0.0, 0.0, -0.0, 0.0, -0.0, -0.0, 0.0, 0.0, -0.0, -0.0, 0.0, -0.0, 0.0, 0.0, -0.0, 0.0, 0.0, -0.01, 0.01, 0.0, -0.01, -0.0, 0.0, -0.0, 0.04, 0.0, -0.07, -0.01, 0.01, 0.29, 3.43, -0.18, 0.01, 0.0, -3.6, -3.6, 0.14, -0.06, -0.06, 0.14, -0.19, -0.13, 3.76, 3.77, -0.1, -0.08, -0.01, -0.0, -3.8, -3.8, 0.05, 0.12, 0.12, 0.05, -0.08, -0.09, 3.79, 3.79, -0.08, -0.08, -0.0, -0.0, -3.79, -3.79, 0.08, 0.07, 0.07, 0.08, -0.08, -0.08, 3.8, 3.8, -0.08, -0.08, -0.0, -0.0, -3.8, -3.79, 0.08, 0.08, 0.08, 0.08, -0.08, -0.08, 3.8, 3.8, -0.08, -0.08, -0.0, -0.0, -3.8, -3.79, 0.08, 0.08, 0.08, 0.08, -0.08, -0.08, 3.8, 3.8, -0.08, -0.08, -0.0, -0.0, -3.79, -3.79, 0.08, 0.08, 0.07, 0.08, -0.08, -0.08, 3.8, 3.8, -0.08, -0.08, -0.0, -0.0, -3.85, -3.85, 0.07, 0.1, 0.11, 0.07, -0.12, -0.13, 3.83, 3.81, -0.09, -0.11, 0.01, -0.0, -3.78, -3.75, 0.12, -0.03, -0.04, 0.16, -0.23, 3.67, 0.23], "structure": {"cell_A": [[5.774, 0.0, 0.0], [0.0, 8.098, 0.0], [0.0, 0.0, 57.6]], "symbols": "Ag Ag O O O O S S O O O O Ag Ag Ag Ag O O O O S S O O O O Ag Ag Ag Ag O O O O S S O O O O Ag Ag Ag Ag O O O O S S O O O O Ag Ag Ag Ag O O O O S S O O O O Ag Ag O Fe O Zn Zn Fe Fe O O O O O O Fe Fe O O Zn Zn Fe Fe O O O O O O Fe Fe O O Zn Zn Fe Fe O O O O O O Fe Fe O O Zn Zn Fe Fe O O O O O O Fe Fe O O Zn Zn Fe Fe O O O O O O Fe Fe O O Zn Zn Fe Fe O O O O O O Fe Fe O O Zn Zn Fe Fe O O O O O O Fe Fe O O Zn Zn Fe Fe O O O O O Fe O", "substrate_atoms": 70, "positions_from_the_learned_potential_A": [[1.54, 1.27, 7.39], [5.65, 5.32, 7.39], [3.51, 0.46, 7.02], [3.68, 4.51, 7.02], [1.92, 5.9, 7.97], [5.27, 1.86, 7.96], [4.42, 0.64, 8.17], [2.78, 4.69, 8.17], [5.3, 7.56, 8.32], [1.9, 3.51, 8.33], [3.56, 4.87, 9.44], [3.64, 0.82, 9.44], [5.6, 3.49, 9.69], [1.59, 7.54, 9.69], [4.36, 6.72, 10.69], [2.85, 2.67, 10.69], [0.59, 5.38, 10.98], [0.85, 1.33, 10.98], [4.93, 2.67, 12.06], [2.29, 6.72, 12.06], [1.44, 5.5, 12.2], [5.77, 1.45, 12.2], [2.29, 4.29, 12.34], [4.93, 0.24, 12.34], [0.84, 1.58, 13.41], [0.6, 5.63, 13.41], [2.89, 0.3, 13.63], [4.33, 4.35, 13.63], [1.44, 3.47, 14.72], [5.77, 7.52, 14.72], [3.49, 2.19, 14.94], [3.73, 6.24, 14.94], [2.04, 7.58, 16.02], [5.17, 3.53, 16.02], [4.33, 2.32, 16.15], [2.89, 6.37, 16.15], [5.17, 1.11, 16.29], [2.04, 5.15, 16.29], [3.73, 6.49, 17.37], [3.49, 2.44, 17.37], [5.77, 5.21, 17.59], [1.44, 1.16, 17.59], [4.33, 0.29, 18.68], [2.89, 4.34, 18.68], [0.6, 7.11, 18.9], [0.84, 3.06, 18.9], [4.93, 4.4, 19.97], [2.29, 0.35, 19.97], [1.44, 7.23, 20.11], [5.77, 3.18, 20.11], [2.29, 6.02, 20.25], [4.93, 1.97, 20.25], [0.85, 3.32, 21.33], [0.59, 7.36, 21.32], [2.94, 2.35, 21.3], [4.4, 5.83, 21.62], [1.6, 5.37, 22.69], [0.02, 1.2, 22.82], [3.36, 4.44, 23.96], [3.57, 7.8, 22.4], [2.29, 1.42, 23.44], [5.36, 5.82, 23.93], [4.67, 4.71, 24.59], [3.09, 0.18, 23.7], [5.46, 3.46, 24.53], [2.24, 7.22, 24.34], [4.24, 0.49, 24.57], [4.45, 5.1, 26.05], [4.58, 1.93, 26.22], [1.94, 3.01, 25.24], [4.45, 4.79, 50.58], [4.44, 3.11, 50.12], [4.44, 1.24, 50.15], [1.55, 3.94, 48.52], [4.44, 6.02, 49.12], [5.76, 0.91, 48.72], [3.11, 0.91, 48.73], [3.07, 2.9, 48.77], [2.92, 7.19, 48.78], [0.17, 7.19, 48.78], [0.03, 2.89, 48.76], [4.43, 1.15, 47.35], [1.55, 0.97, 47.57], [1.55, 7.06, 47.46], [4.43, 3.07, 47.23], [4.43, 4.98, 47.18], [1.55, 5.16, 47.13], [4.44, 8.09, 45.77], [1.55, 1.96, 45.84], [3.01, 5.11, 45.8], [0.09, 5.11, 45.81], [0.26, 7.03, 45.83], [5.77, 3.15, 45.8], [3.09, 3.15, 45.8], [2.84, 7.03, 45.83], [1.55, 5.21, 44.43], [4.44, 4.97, 44.43], [4.43, 3.06, 44.32], [1.55, 7.11, 44.32], [1.55, 0.91, 44.22], [4.44, 1.16, 44.22], [1.55, 4.12, 42.8], [4.43, 6.05, 42.8], [0.1, 1.04, 42.8], [2.99, 1.04, 42.8], [3.09, 2.95, 42.8], [2.9, 7.23, 42.8], [0.2, 7.23, 42.8], [0.01, 2.94, 42.8], [4.43, 1.16, 41.39], [1.55, 0.92, 41.39], [1.55, 7.11, 41.28], [4.43, 3.06, 41.28], [4.44, 4.96, 41.18], [1.55, 5.21, 41.18], [4.44, 0.07, 39.76], [1.55, 2.0, 39.76], [2.99, 5.09, 39.76], [0.1, 5.09, 39.76], [0.2, 6.99, 39.76], [0.01, 3.18, 39.76], [3.09, 3.18, 39.76], [2.9, 6.99, 39.76], [1.55, 5.21, 38.34], [4.44, 4.97, 38.35], [4.43, 3.06, 38.24], [1.55, 7.11, 38.24], [1.55, 0.91, 38.13], [4.44, 1.16, 38.13], [1.55, 4.12, 36.72], [4.43, 6.05, 36.72], [0.1, 1.04, 36.72], [2.99, 1.04, 36.72], [3.09, 2.95, 36.72], [2.9, 7.23, 36.72], [0.2, 7.23, 36.72], [0.01, 2.94, 36.72], [4.43, 1.16, 35.3], [1.55, 0.92, 35.3], [1.55, 7.11, 35.2], [4.43, 3.06, 35.2], [4.44, 4.96, 35.09], [1.55, 5.21, 35.09], [4.44, 0.07, 33.68], [1.55, 2.0, 33.68], [2.99, 5.09, 33.68], [0.1, 5.09, 33.68], [0.2, 6.99, 33.68], [0.01, 3.18, 33.68], [3.09, 3.18, 33.68], [2.9, 6.99, 33.68], [1.55, 5.21, 32.26], [4.44, 4.97, 32.26], [4.43, 3.06, 32.15], [1.55, 7.11, 32.16], [1.55, 0.91, 32.05], [4.44, 1.16, 32.05], [1.55, 4.1, 30.66], [4.43, 6.02, 30.64], [0.11, 1.05, 30.69], [2.99, 1.05, 30.69], [3.13, 2.99, 30.65], [2.88, 7.19, 30.66], [0.22, 7.19, 30.66], [5.74, 3.0, 30.67], [4.43, 1.14, 29.35], [1.55, 0.93, 29.36], [1.55, 7.08, 29.2], [4.43, 3.09, 29.13], [4.41, 5.07, 28.89], [1.56, 5.18, 29.03], [4.46, 8.01, 27.92], [1.54, 1.96, 27.73], [2.93, 5.03, 27.61], [0.16, 5.02, 27.62], [0.22, 6.99, 27.69], [0.02, 3.15, 27.76], [3.09, 3.13, 27.7], [2.87, 7.07, 27.62], [1.55, 5.29, 26.29], [1.53, 7.25, 26.23], [1.14, 0.93, 26.14]], "relaxed_positions_A": [[1.54, 1.27, 7.39], [5.65, 5.32, 7.39], [3.51, 0.46, 7.02], [3.68, 4.51, 7.02], [1.92, 5.9, 7.97], [5.27, 1.86, 7.96], [4.42, 0.64, 8.17], [2.78, 4.69, 8.17], [5.3, 7.56, 8.32], [1.9, 3.51, 8.33], [3.56, 4.87, 9.44], [3.64, 0.82, 9.44], [5.6, 3.49, 9.69], [1.59, 7.54, 9.69], [4.36, 6.72, 10.69], [2.85, 2.67, 10.69], [0.59, 5.38, 10.98], [0.85, 1.33, 10.98], [4.93, 2.67, 12.06], [2.29, 6.72, 12.06], [1.44, 5.5, 12.2], [5.77, 1.45, 12.2], [2.29, 4.29, 12.34], [4.93, 0.24, 12.34], [0.84, 1.58, 13.41], [0.6, 5.63, 13.41], [2.89, 0.3, 13.63], [4.33, 4.35, 13.63], [1.44, 3.47, 14.72], [5.77, 7.52, 14.72], [3.49, 2.19, 14.94], [3.73, 6.24, 14.94], [2.04, 7.58, 16.02], [5.17, 3.53, 16.02], [4.33, 2.32, 16.15], [2.89, 6.37, 16.15], [5.17, 1.11, 16.29], [2.04, 5.15, 16.29], [3.73, 6.49, 17.37], [3.49, 2.44, 17.37], [5.77, 5.21, 17.59], [1.44, 1.16, 17.59], [4.33, 0.29, 18.68], [2.89, 4.34, 18.68], [0.6, 7.11, 18.9], [0.84, 3.06, 18.9], [4.93, 4.4, 19.97], [2.29, 0.35, 19.97], [1.44, 7.23, 20.11], [5.77, 3.18, 20.11], [2.29, 6.02, 20.25], [4.93, 1.97, 20.25], [0.83, 3.32, 21.34], [0.6, 7.36, 21.32], [2.94, 2.36, 21.28], [4.42, 5.85, 21.62], [1.6, 5.36, 22.66], [0.04, 1.19, 22.79], [3.34, 4.45, 23.92], [3.62, 7.85, 22.36], [2.31, 1.44, 23.41], [5.37, 5.8, 23.9], [4.66, 4.69, 24.55], [3.1, 0.2, 23.65], [5.43, 3.43, 24.49], [2.24, 7.24, 24.25], [4.25, 0.48, 24.55], [4.44, 5.07, 26.01], [4.56, 1.91, 26.21], [1.92, 3.05, 25.21], [4.45, 4.79, 50.68], [4.44, 3.11, 50.22], [4.43, 1.23, 50.25], [1.54, 3.94, 48.63], [4.43, 6.02, 49.23], [5.76, 0.91, 48.83], [3.1, 0.91, 48.83], [3.07, 2.9, 48.87], [2.92, 7.19, 48.88], [0.17, 7.19, 48.88], [0.02, 2.89, 48.86], [4.43, 1.15, 47.45], [1.55, 0.97, 47.67], [1.55, 7.06, 47.56], [4.43, 3.07, 47.34], [4.43, 4.98, 47.28], [1.54, 5.16, 47.24], [4.43, 8.09, 45.87], [1.54, 1.96, 45.94], [3.0, 5.11, 45.91], [0.08, 5.11, 45.91], [0.25, 7.03, 45.93], [5.77, 3.15, 45.91], [3.09, 3.14, 45.91], [2.83, 7.03, 45.93], [1.54, 5.21, 44.53], [4.43, 4.96, 44.53], [4.43, 3.06, 44.43], [1.54, 7.11, 44.43], [1.54, 0.91, 44.32], [4.43, 1.16, 44.32], [1.54, 4.12, 42.91], [4.43, 6.05, 42.91], [0.1, 1.04, 42.91], [2.99, 1.04, 42.91], [3.08, 2.94, 42.91], [2.89, 7.23, 42.91], [0.19, 7.23, 42.91], [0.01, 2.94, 42.91], [4.43, 1.16, 41.49], [1.54, 0.91, 41.49], [1.54, 7.11, 41.39], [4.43, 3.06, 41.39], [4.43, 4.96, 41.28], [1.54, 5.21, 41.28], [4.43, 0.07, 39.87], [1.54, 2.0, 39.87], [2.99, 5.09, 39.87], [0.1, 5.09, 39.87], [0.19, 6.99, 39.87], [0.0, 3.18, 39.87], [3.08, 3.18, 39.87], [2.89, 6.99, 39.87], [1.54, 5.21, 38.45], [4.43, 4.96, 38.45], [4.43, 3.06, 38.34], [1.54, 7.11, 38.35], [1.54, 0.91, 38.24], [4.43, 1.16, 38.24], [1.54, 4.12, 36.83], [4.43, 6.05, 36.82], [0.1, 1.04, 36.83], [2.99, 1.04, 36.83], [3.08, 2.94, 36.82], [2.89, 7.23, 36.82], [0.19, 7.23, 36.82], [0.01, 2.94, 36.82], [4.43, 1.16, 35.41], [1.54, 0.91, 35.41], [1.54, 7.11, 35.3], [4.43, 3.06, 35.3], [4.43, 4.96, 35.2], [1.54, 5.21, 35.2], [4.43, 0.07, 33.78], [1.54, 2.0, 33.78], [2.99, 5.09, 33.78], [0.1, 5.09, 33.78], [0.19, 6.99, 33.78], [0.0, 3.18, 33.78], [3.08, 3.18, 33.78], [2.89, 6.99, 33.78], [1.54, 5.21, 32.37], [4.43, 4.96, 32.37], [4.43, 3.06, 32.26], [1.54, 7.11, 32.26], [1.54, 0.91, 32.16], [4.43, 1.16, 32.16], [1.54, 4.15, 30.72], [4.43, 5.98, 30.69], [0.11, 1.05, 30.76], [2.99, 1.04, 30.76], [3.11, 3.03, 30.72], [2.88, 7.14, 30.71], [0.21, 7.14, 30.71], [5.75, 3.03, 30.73], [4.43, 1.1, 29.4], [1.55, 0.94, 29.41], [1.54, 7.06, 29.21], [4.42, 3.1, 29.16], [4.4, 5.1, 28.93], [1.57, 5.13, 29.01], [4.44, 8.0, 27.95], [1.54, 1.93, 27.77], [2.93, 4.99, 27.56], [0.15, 4.98, 27.58], [0.21, 7.02, 27.67], [0.01, 3.12, 27.79], [3.1, 3.08, 27.7], [2.85, 7.11, 27.59], [1.54, 5.27, 26.25], [1.52, 7.3, 26.18], [1.18, 1.01, 26.12]], "largest_force_eV_per_A": 0.029}, "notes_on_the_results": {"warnings": ["In the slab of ZnFe₂O₄, the elements' potentials have shifted from the bulk's by amounts that differ by 0.26 eV, and their mean places its edges.", "ZnFe₂O₄'s bare levels, and so the dipole, are those of its partly filled plane, and may be far from a real surface's. So may the line-up, where the crystals hardly bond.", "The joined cell has rearranged, moving an atom of Ag in Ag₂SO₄ by 3.4 Å, and another search could end elsewhere."]}, "run_times": ["structure search with the learned potential PET-MAD and D3 (182 atoms): 562 s on 16 vCPUs (AMD EPYC).", "r²SCAN+rVV10 potentials and edges of a bulk crystal in our DFT code, 2 runs (14 atoms): 7 to 14 s each on 16 vCPUs (AMD EPYC).", "HSE06 band edges of a bulk crystal in our DFT code, 2 runs (14 atoms): 24 to 39 s each on 16 vCPUs (AMD EPYC, Intel Xeon).", "r²SCAN+rVV10 relaxation of a slab in our DFT code, 3 runs (70 to 182 atoms): 52 to 4,417 s each on 16 vCPUs (AMD EPYC, Intel Xeon).", "r²SCAN+rVV10 single point of a slab in our DFT code (182 atoms): 873 s on 60 vCPUs (Intel Xeon).", "r²SCAN+rVV10 single point of a slab in our DFT code, 2 runs (70 to 112 atoms): 43 to 229 s each on 16 vCPUs (AMD EPYC, Intel Xeon)."]}